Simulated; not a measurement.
{"title": "Electromigration barriers: the Si interstitial in NiSi2", "crystal": {"formula": "NiSi2", "structure": "fluorite", "space group": "Fm-3m (225)", "note": "Which defect holds an excess of Si is unsure. ", "r²SCAN conventional cell's edges in Å, and its angles": [5.386, 5.386, 5.386, 90.0, 90.0, 90.0]}, "method": "Plane-wave PAW DFT in our DFT code, in a periodic cell of 96 sites, at the perfect crystal's lattice at 0 K, with no spin–orbit coupling or zero-point energy. The learned potential PET-MAD proposed the starting structures, and gives none of the values. Structures and vibrations are r²SCAN's, without spin, with 0.25 eV of Gaussian smearing and k-points about 0.21 Å⁻¹ apart. Energies are single points on an interpolated mesh that is three times as fine, extrapolated from 0.15 eV of smearing to none, each with a search for lower electronic and magnetic states at 0.41 Å⁻¹. PBEsol and RPBE take those structures, scaled to their own volumes of the crystal. The smooth cutoff's middle is 480 eV in r²SCAN and 360 eV in the others. Each energy is corrected to zero pressure, by r²SCAN's stress and bulk modulus. The vibrations of form 2 were run separately, in 4 minutes on an H100, and aren't among its listed runs.", "lab_check": "This method missed its lab check. The main method differed from the measured values of 12 energies of vacancies' formation and migration by 12% on average; 5 elements' activation energies of self-diffusion by 3% on average; 5 elements' diffusion coefficients at high temperatures by a factor of 6.9 on average (all too low); 7 tracers' activation energies in compounds by 27% on average (5 too high); and 4 tracers' diffusion coefficients in compounds by a factor of 110 on average (all too low). Those are in Al, Co, Cu, Mo, MoSi2, Ni2Si, Ni3Al, NiAl, TiAl and W, and we found no firm value for Ru, Rh or Ir. Only the compounds' tracers were outside our limits. Compounds were taken as exactly stoichiometric, though a slight excess of one element can move their energies by more than these misses.", "our_tests": "In r²SCAN, in five or six crystals of high symmetry, cells of over twice the size moved 24 single defects' formation energies by 2% on average (0.13 eV at most), and 10 vacancies' barriers by 2% (0.08 eV). One of those cells' 9 searches for an interstitial missed its lowest form, by 0.2 eV. Denser k-points moved such energies by under 1% on average, and prefactors by up to threefold. A second search, on another potential, repeated 20 of 20 defects' barriers, and VASP's single points differed on 13 by under 1% on average (0.04 eV at most). A search can still miss a lower form or route. ", "about": "As this defect travels it carries 1 Si atom with it. A migration barrier is the highest saddle of the lowest route found on which the defect advances without end, over the lowest form that has the same atoms, which needn't lie on that route. How much it carries depends on its number too, so the activation energy adds its formation energy, with atoms taken from or given to the bulk. That is an effective energy at 300 °C, with the chemical potentials that the bulk's single defects set at the exact composition. Rates are from classical harmonic transition-state theory, with the forms in equilibrium with each other, and are poor for barriers under about 0.15 eV. All methods use r²SCAN's vibrations of all the free atoms, in which any mode under 1.0 THz counts as that, but for a saddle's unstable one. Diffusion is that of a walk on the listed hops. A hop with no prefactor of its own takes that of r²SCAN's limiting one, and a form with no vibrations of its own takes the entropy of r²SCAN's lowest. The walk's count of parallel paths can be threefold off. The temperatures stand for a working chip, an accelerated test and the hottest step in making its wiring, at zero pressure. The current's force isn't calculated here. Lengths are in Å, volumes in Å³, charges in e and moments in μB. Bader charges are rough, and are left out where the program found their basins unstable. In r²SCAN the Si interstitial rests at 0 K as Si on Ni's site and Ni interstitial, which is 0.45 eV lower, and its barrier counts from there.", "search": {"about": "The potential tried the extra atom's hops, alone and in exchange with a neighbour. The defect could have at most two further misplaced atoms or empty sites, within about 5 Å. It sought no saddle over 7 eV. r²SCAN screened the likely hops by single points, and refined the lowest routes by climbing-image elastic bands.", "on the potential": {"forms": 4, "elastic bands": 234}, "in r²SCAN": {"single points": 5, "relaxations": 2, "elastic bands": 1}}, "effective formation energy of its lowest form, eV": {"r²SCAN": 3.69, "PBEsol": 3.5, "RPBE": 3.02, "spread": "0.68 eV, or 20% of their mean size"}, "binding energy of form 1 against its parts far apart (Si on Ni's site and Ni interstitial), in eV, positive if bound": {"r²SCAN": -0.06, "PBEsol": -0.18, "RPBE": 0.09}, "supercell": [[-10.7722, 0.0, 0.0], [0.0, 0.0, -10.7722], [0.0, -10.7722, 0.0]], "perfect crystal, in r²SCAN": {"Si": {"mean Bader charge": 0.49, "mean Bader volume": 12.9}, "Ni": {"mean Bader charge": -0.98, "mean Bader volume": 13.2}}, "forms, with energies over each method's lowest": [{"form": 1, "energy, eV": {"r²SCAN": 0.0, "PBEsol": 0.0, "RPBE": 0.0}, "in r²SCAN": {"parts": [{"part": "Si on Ni's site", "neighbours": {"Ni": "1 at 2.09", "Si": "4 at 2.35"}, "Bader charge": 0.84, "Bader volume": 11.2}, {"part": "Ni interstitial", "neighbours": {"Si": "1 at 2.09, 4 at 2.19"}, "Bader charge": -1.07, "Bader volume": 13.3}], "the parts' distances from each other, from an antisite's lattice site": [1.65], "structure": {"elements, in order": "Si65Ni32", "positions": [[-9.3528, -6.5386, -6.5386], [-6.7277, -4.0377, -4.0379], [-4.0345, -6.7192, -6.7193], [-1.3685, -4.0114, -4.0111], [-1.363, -4.0048, -6.7227], [-9.4171, -1.3721, -4.0141], [-9.4155, -1.3676, -6.7272], [-6.7079, -9.4333, -4.0232], [-1.3631, -6.7229, -4.0047], [-9.4169, -4.0144, -1.3716], [-9.4171, -4.0141, -4.0141], [-6.7276, -1.3483, -1.3482], [-9.4153, -6.7273, -1.3679], [-6.7078, -4.0231, -9.4332], [-6.7078, -4.0231, -6.7251], [-4.0464, -1.3527, -4.0333], [-4.0615, -1.3744, -6.72], [-1.3631, -9.4355, -4.0047], [-1.4739, -9.5698, -6.5884], [-9.4154, -6.7272, -4.0184], [-6.7079, -6.7251, -4.0232], [-4.0463, -4.0333, -1.3527], [-4.0464, -4.0335, -4.0332], [-1.3682, -1.3745, -1.3742], [-1.3686, -1.3748, -4.0111], [-9.4152, -9.431, -1.3679], [-9.4154, -9.4312, -4.0184], [-6.7073, -6.7249, -1.3637], [-4.0614, -6.7202, -1.3744], [-1.3627, -4.0051, -9.4354], [-1.3681, -4.0118, -1.3742], [-9.4152, -1.3676, -9.4309], [-9.4169, -1.3718, -1.3716], [-6.6785, -9.4287, -9.4291], [-1.4737, -6.5887, -9.5695], [-9.4155, -4.0185, -6.7272], [-9.4152, -4.0186, -9.4309], [-6.7078, -1.363, -6.7251], [-6.6784, -9.4286, -6.7297], [-4.0613, -6.72, -4.0118], [-6.7276, -1.3484, -4.0379], [-4.0614, -9.4382, -1.3744], [-4.0613, -9.4384, -4.0119], [-1.3626, -6.7228, -1.3811], [-6.7276, -4.0378, -1.3482], [-4.0614, -1.3744, -9.4382], [-4.0464, -1.3529, -1.3527], [-1.4737, -9.5697, -9.5696], [-1.3626, -9.4356, -1.3811], [-9.3509, -6.5398, -9.6194], [-6.6785, -6.7296, -9.429], [-4.0615, -4.0118, -6.72], [-4.0614, -4.0117, -9.4382], [-1.363, -1.3814, -6.7227], [-1.3627, -1.3811, -9.4354], [-9.3528, -9.6199, -6.5384], [-9.3509, -9.6187, -9.6196], [-6.6784, -6.7297, -6.7297], [-6.7073, -9.4334, -1.3637], [-4.0343, -6.7192, -9.4392], [-6.7078, -1.363, -9.4331], [-4.0345, -9.4391, -6.7193], [-4.0343, -9.4391, -9.4392], [-1.4738, -6.5885, -6.5885], [-0.4425, -8.0792, -8.0788], [-5.3273, -8.0792, -8.0795], [-2.7491, -5.3029, -8.0791], [0.0076, -2.6931, -8.0792], [-2.7492, -8.0792, -5.303], [-0.0235, -5.3169, -5.3167], [0.0075, -8.0792, -2.6932], [-8.0246, -5.3466, -8.0789], [-5.388, -2.6931, -8.0792], [-2.7491, -0.0832, -8.0791], [-8.0247, -8.0791, -5.3466], [-5.3732, -5.3712, -5.3712], [-2.7103, -2.6931, -5.3676], [-0.0236, -0.0693, -5.3166], [-5.3876, -8.0792, -2.6936], [-2.7102, -5.3677, -2.6927], [-0.0001, -2.6931, -2.6926], [-2.7489, -8.0792, -0.0832], [-0.0226, -5.3176, -0.0685], [-8.0247, -0.0394, -8.0789], [-8.0697, -2.6931, -5.3795], [-5.3731, -0.0149, -5.3712], [-8.0696, -5.3792, -2.6932], [-5.3912, -2.6931, -2.6931], [-2.7102, -0.0184, -2.6927], [-8.024, -8.0792, -0.0411], [-5.373, -5.3712, -0.0149], [-2.71, -2.6931, -0.0183], [-0.0226, -0.0686, -0.0686], [-8.0696, -0.007, -2.6932], [-8.0695, -2.6931, -0.0067], [-5.373, -0.015, -0.0149], [1.6483, -8.0794, -8.0779]]}}}, {"form": 2, "energy, eV": {"r²SCAN": 0.45, "PBEsol": 0.15, "RPBE": 0.33}, "in r²SCAN": {"parts": [{"part": "Si interstitial", "neighbours": {"Si": "1 at 2.25, 3 at 2.42, 3 at 2.58, 1 at 2.70", "Ni": "3 at 2.45"}}], "its vibrations' entropy over form 1's, with thermal expansion, in k": -2.4}}], "hops, with energies likewise": [{"hop": 1, "from form": 2, "to form": 2, "moves": ["Si goes 2.36 Å along about ⟨-111⟩, from off the sites to Si's site", "Si goes 1.8 Å along about ⟨11-1⟩, from Si's site to off the sites"], "saddle, eV": {"r²SCAN": 0.96, "PBEsol": 0.65, "RPBE": 0.83}, "r²SCAN Vineyard prefactor from form 1, THz": 2.8, "note": "To within 0.15 Å, its saddle is also that of this hop in another orientation, and they share its rate in the diffusion."}], "directions": {"in any direction": {"the hops in one period of r²SCAN's route, each in some orientation and sense": [1], "limiting hop": {"r²SCAN": 1, "PBEsol": 1, "RPBE": 1}, "migration barrier, eV": {"r²SCAN": 0.96, "PBEsol": 0.65, "RPBE": 0.83, "spread": "0.31 eV, or 38% of their mean size"}, "form 1 isn't on this route, whose barrier from its own lowest form is, in eV": {"r²SCAN": 0.51, "PBEsol": 0.5, "RPBE": 0.51}, "activation energy, with its formation, eV": {"r²SCAN": 4.65, "PBEsol": 4.14, "RPBE": 3.85, "spread": "0.80 eV, or 19% of their mean size"}, "r²SCAN migration volume": -6.2, "rates": {"r²SCAN unstable mode, i THz": 2.9, "r²SCAN Vineyard prefactor from form 1, in the fixed cell, THz": 2.8, "modes too soft to be harmonic, which count as 1.0 THz, with a slightly unstable one negative": [0.9, 0.9], "prefactor with thermal expansion, as used, THz": 0.2, "log10 of the passages over one such saddle each way, per second, over the number of defects in the lowest form": {"100 °C": {"r²SCAN": -1.6, "PBEsol": 2.6, "RPBE": 0.0, "spread": 4.2}, "300 °C": {"r²SCAN": 2.9, "PBEsol": 5.6, "RPBE": 4.0, "spread": 2.7}, "400 °C": {"r²SCAN": 4.1, "PBEsol": 6.5, "RPBE": 5.1, "spread": 2.4}}}, "log10 of the defect's own diffusion coefficient at 300 °C, in cm²/s": {"r²SCAN": -12.1, "PBEsol": -9.4, "RPBE": -11.0}, "limiting saddle, in r²SCAN": {"moving atoms": [{"element": "Si", "off the straight line": 0.27, "neighbours": {"Si": "1 at 2.20, 2 at 2.32, 1 at 2.48", "Ni": "1 at 2.26, 2 at 2.43"}}, {"element": "Si", "off the straight line": 0.11, "neighbours": {"Si": "1 at 2.20, 2 at 2.32, 1 at 2.48", "Ni": "1 at 2.26, 2 at 2.43"}}], "structure": {"elements, in order": "Si65Ni32", "positions": [[-6.7352, -4.0303, -4.0156], [-4.0521, -6.7516, -6.7039], [-1.3096, -3.9958, -3.8911], [-2.1227, -4.6686, -5.9564], [-9.4099, -1.3216, -4.0239], [-9.4128, -1.3263, -6.7326], [-6.7228, -9.4083, -4.0374], [-1.3753, -6.7515, -4.0271], [-9.4016, -4.0303, -1.3492], [-9.4054, -4.0167, -4.0194], [-6.7325, -1.3135, -1.3467], [-9.4294, -6.7351, -1.3598], [-6.73, -4.0303, -9.4497], [-6.7326, -4.0178, -6.7327], [-4.08, -1.3168, -3.9991], [-4.0524, -1.3263, -6.7327], [-1.3397, -9.446, -4.0273], [-1.3465, -9.5129, -6.7327], [-9.4004, -6.7714, -4.0144], [-6.7459, -6.7351, -4.0434], [-4.0635, -4.0304, -1.3439], [-4.0881, -4.0427, -3.9911], [-1.3465, -1.3182, -1.3466], [-1.3464, -1.3263, -4.0268], [-9.4233, -9.4085, -1.3368], [-9.4288, -9.4241, -4.0429], [-6.7325, -6.7224, -1.3466], [-4.0358, -6.7351, -1.3333], [-1.3834, -3.996, -9.574], [-1.3464, -4.0178, -1.3465], [-9.3851, -1.3168, -9.4663], [-9.4009, -1.3159, -1.3421], [-6.7423, -9.4085, -9.4281], [-1.3178, -6.7515, -9.4382], [-9.2773, -3.9959, -6.6956], [-9.3769, -4.0425, -9.4744], [-6.7326, -1.3182, -6.7327], [-6.7326, -9.4303, -6.7327], [-4.0107, -6.707, -4.0685], [-6.728, -1.316, -4.015], [-4.0418, -9.4084, -1.3564], [-4.0547, -9.4348, -4.0245], [-1.3464, -6.7571, -1.3466], [-6.7325, -4.0452, -1.3466], [-4.0552, -1.3216, -9.4414], [-4.0641, -1.316, -1.3512], [-1.3533, -9.4461, -9.4381], [-1.3465, -9.4303, -1.3466], [-9.4544, -6.7072, -9.397], [-6.7193, -6.7351, -9.422], [-4.188, -3.9958, -6.7696], [-4.0598, -4.0167, -9.4459], [-1.3465, -1.4212, -6.7327], [-1.3465, -1.3263, -9.4385], [-9.4133, -9.4461, -6.7259], [-9.4104, -9.4348, -9.441], [-6.7326, -6.7571, -6.7327], [-6.7325, -9.3852, -1.3467], [-4.0647, -6.7714, -9.4509], [-6.7371, -1.3159, -9.4504], [-4.0519, -9.446, -6.7395], [-4.0363, -9.4242, -9.4225], [-1.3464, -6.897, -6.7327], [-11.3425, -4.6687, -7.5088], [-9.4133, -6.7514, -6.7615], [0.013, -8.1681, -8.0922], [-5.3958, -8.1056, -8.0797], [-2.7781, -5.4407, -8.1639], [0.0821, -2.6094, -8.1611], [-2.7059, -8.168, -5.3732], [0.0848, -5.4406, -5.301], [0.0006, -8.1056, -2.6833], [-8.0257, -5.3849, -8.0869], [-5.4244, -2.6476, -8.1145], [-2.7059, -0.012, -8.092], [-8.0694, -8.1054, -5.3857], [-5.4396, -5.3849, -5.3785], [-2.775, -2.6094, -5.3042], [0.0129, -0.012, -5.3733], [-5.3793, -8.0532, -2.6999], [-2.7006, -5.3849, -2.6395], [0.0354, -2.6476, -2.6548], [-2.6935, -8.1055, -0.0098], [0.0078, -5.385, -0.0534], [-8.0643, 0.0086, -8.0898], [-8.0408, -2.6477, -5.3508], [-5.4009, 0.0087, -5.3756], [-8.0754, -5.3881, -2.6893], [-5.4205, -2.6726, -2.6586], [-2.7036, 0.0086, -2.6783], [-8.0856, -8.0534, 0.0065], [-5.3898, -5.3882, -0.0037], [-2.7283, -2.6477, -0.0383], [0.0106, 0.0086, -0.0149], [-8.0667, 0.041, -2.6809], [-8.0445, -2.6724, -0.0347], [-5.3982, 0.041, -0.0124]]}}}}, "for reference, copper's vacancy, calculated alike": {"migration barrier, eV": {"r²SCAN": 0.81, "PBEsol": 0.82, "RPBE": 0.69}, "activation energy, with its formation, eV": {"r²SCAN": 1.96, "PBEsol": 2.07, "RPBE": 1.68}}, "doubts": ["Some of these results are doubtful; see the notes after them."], "notes_on_the_results": {"doubts": ["A wider pair of an antisite and an interstitial is probably lower than form 1, and the barrier from there would be higher."]}, "run_times": ["r²SCAN relaxation of the crystal, and its stresses in each functional, in our DFT code (3 atoms): 18 s on 16 vCPUs (AMD EPYC).", "r²SCAN relaxation in our DFT code, 2 runs (96 to 97 atoms): 11 to 95 s each on 16 vCPUs (AMD EPYC).", "r²SCAN single point, with a search for lower electronic states, in our DFT code, 4 runs (96 to 97 atoms): 14 to 21 s each on one H200.", "PBEsol single point, with a search for lower electronic states, in our DFT code, 4 runs (96 to 97 atoms): 12 to 18 s each on one H200.", "RPBE single point, with a search for lower electronic states, in our DFT code, 2 runs (96 to 97 atoms): 15 to 16 s each on one H200.", "r²SCAN vibrations in our DFT code, 4 runs (96 to 97 atoms): 13 to 221 s each on one H200.", "search for forms and paths on a learned potential (97 atoms): 1,666 s on 16 vCPUs (AMD EPYC).", "r²SCAN single points on proposed structures in our DFT code (97 atoms): 169 s on 16 vCPUs (AMD EPYC).", "r²SCAN relaxation in our DFT code (97 atoms): 10 s on one H200.", "r²SCAN climbing-image elastic band in our DFT code (97 atoms): 33 s on one H200.", "RPBE single point, with a search for lower electronic states, in our DFT code, 2 runs (97 atoms): 13 to 16 s each on one H100."]}